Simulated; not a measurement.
{"formula": "TlSb2Cl7", "space_group": "P-1", "property": "orbital make-up of the electronic states", "method": {"name": "r²SCAN+rVV10, with Löwdin's projections of the states", "program": "our DFT code", "known_error": "In our tests on 61 crystals, our DFT code and VASP agreed within 0.05 eV on a centre and 1 point on a share nine times in ten, but another choice of orbitals often changes a share by 10 to 60% of itself, and typically moves a centre by 0.1 eV, or by 0.3 for an early metal's d and 0.7 for a metal's p."}, "notes": ["Our DFT code projects the states on free atoms' orbitals, made orthogonal by Löwdin's method, and our own script averages over energy, so counts and shares are approximate.", "A shell's centre is the mean energy of the middle 80% of its filled states, over all its element's atoms, and its marks are the means around their 10% and 90% points. Its count includes its share of the bonds, so a formally empty shell has one too.", "Energies are from the valence-band top, and states are counted down to −17 eV. A shell may have gaps between its marks, so its centre is a mean and needn't be a level. Weight in a distant band can pull a mark far out, and the centre too.", "The shares of the highest filled and the lowest empty state are means over any states that are degenerate with them. Those within 0.3 eV can differ, since a flatter band nearby can outweigh that state.", "The rest of the states lies in shells that aren't named, such as most elements' outer s, or in no orbital, as between the atoms.", "These states are calculated without spin–orbit coupling, which would split Sb 5p and Tl 6p.", "The remaining notes are on the crystal's structure and ground state.", "Without spin–orbit coupling, the gap in r²SCAN+rVV10 of a halide of Tl or Pb is typically about 10% too narrow.", "With spin–orbit coupling a gap in r²SCAN+rVV10 is usually too narrow, so it needn't be nearer the real one than the gap without."], "values": {"filled_shells": {"Tl 6s": {"electrons_per_atom": 2.0, "centre_eV": -2.93, "lower_mark_eV": -4.5, "upper_mark_eV": -0.7}, "Tl 6p": {"electrons_per_atom": 0.7, "centre_eV": null, "lower_mark_eV": null, "upper_mark_eV": -1.4}, "Sb 5s": {"electrons_per_atom": 1.9, "centre_eV": -7.0, "lower_mark_eV": -12.5, "upper_mark_eV": -0.3}, "Sb 5p": {"electrons_per_atom": 2.0, "centre_eV": null, "lower_mark_eV": null, "upper_mark_eV": -1.6}, "Cl 3p": {"electrons_per_atom": 5.4, "centre_eV": -2.07, "lower_mark_eV": -4.2, "upper_mark_eV": -0.7}}, "shares_within_0.3_eV_of_the_valence_band_top_percent": {"Cl 3p": 72, "Sb 5s": 17, "Sb 5p": 6, "Tl 6s": 3, "Tl 6p": 1, "the rest": 1}, "shares_within_0.3_eV_of_the_conduction_band_bottom_percent": {"Sb 5p": 61, "Cl 3p": 21, "Tl 6p": 5, "Sb 5s": 1, "the rest": 11}, "shares_of_the_highest_filled_state_percent": {"Cl 3p": 71, "Sb 5s": 15, "Tl 6s": 10, "Sb 5p": 4, "the rest": 1}, "shares_of_the_lowest_empty_state_percent": {"Sb 5p": 63, "Cl 3p": 17, "Tl 6p": 7, "the rest": 12}}, "structure": {"cell": {"a": 6.793, "b": 8.869, "c": 10.587, "alpha": 76.16, "beta": 74.45, "gamma": 73.47}, "sites": [["Tl", "2i", 0.0927, 0.1717, 0.1401], ["Sb", "2i", 0.2963, 0.643, 0.1517], ["Sb", "2i", 0.4682, 0.2532, 0.5021], ["Cl", "2i", 0.0815, 0.2507, 0.8108], ["Cl", "2i", 0.222, 0.334, 0.3371], ["Cl", "2i", 0.2526, 0.5041, 0.9834], ["Cl", "2i", 0.2646, 0.8495, 0.3311], ["Cl", "2i", 0.2981, 0.9483, 0.624], ["Cl", "2i", 0.3227, 0.5628, 0.6374], ["Cl", "2i", 0.3536, 0.8688, 0.9737]], "relaxed_in": "r²SCAN+rVV10", "starting_structure": "a guess, made by putting other elements into another crystal's structure, and relaxing or resizing it with learned potentials"}, "ground_state": {"method": "r²SCAN+rVV10", "program": "our DFT code", "energy_above_hull_meV_per_atom": 3, "magnetic_order": "none"}, "notes_on_the_results": {"notes": ["Part of Tl 6p lies far down, among the s bands, which pull its lower mark down to −15.0 eV, and can pull its centre too, which comes out at −5.31 eV, so neither is given as a value.", "Part of Sb 5p lies far down, among the s bands, which pull its lower mark down to −14.6 eV, and can pull its centre too, which comes out at −4.75 eV, so neither is given as a value."]}, "run_times": {"this_property": ["Our DFT code, r²SCAN+rVV10 single point with density of states (20 atoms, 36 k-points, 378-point k-mesh for the density of states): 1.7 min on 16 vCPUs (Intel Xeon)."]}}